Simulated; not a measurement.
{"series": "W clusters on bare RuO₂(110)", "what_changes": "the number of atoms", "about": "These values are gathered from the members' own records, and the series may have further members that aren't given here. A pair of members is compared in the methods that have both. The methods disagree on it if two put it in opposite orders, each by more than any stated margin, and it's otherwise too close to tell if one is within that margin. Signs are counted likewise. A percentage is null where the mean size is within the margin. Agreement between methods doesn't show that they're right.", "quantities": [{"quantity": "energy per atom over the bulk metal, in eV", "methods_and_checks": ["Slab DFT in our DFT code, on the lowest flat and heaped clusters that a search with learned potentials and DFT found. Each semilocal method relaxed those, and any hybrid's or VASP's values are single points. A positive binding is a gain. One that breaks or much stretches a bond of the slab counts as reacted, and is used only where no other was found, or where most clusters react. A cluster is heaped if an atom sits on top of others, or stands over 1.2 Å above one and clearly further from the slab, so an upright one counts. Any other is called flat, and can be tilted, puckered or even three-dimensional. Either may be a saddle. This method missed our own marks against measurements. In r²SCAN+rVV10, dimers' binding on metals had a median error of 47% (0.09 eV; always guessing the measured median gives 34%), too strong in 6 of 14, with the right sign in 10 of 11 changes over 0.1 eV. Lone atoms' binding, nearly all on metals, had a median error of 26% (0.53 eV; always guessing the measured median gives 15%), too strong in 21 of 26, with the right sign in 48 of 62 changes over 0.1 eV. Whether the flat cluster of six is the lower gave the observed wetting in 50 of 59 pairs, and wrongly said 'wets' in 9 and 'does not wet' in 0, while guessing that metals alone are wetted gets 50. No nitride, silica or passivated face was among these. The search can miss a form's lowest cluster, and the slab, its mesh or a sheet's cell can be too small. A search of twice the effort from another seed, on 25 random pairs whose surface mostly stays intact, ended over 0.1 eV lower for 8 of 129 structures and as much higher for 1 (by at most 1.2 eV, or 11% of that one's binding against free atoms). It found 6 forms that the first hadn't, and missed 3. With a denser mesh (and a metal one layer thicker) or a wider sheet, the binding per atom of 12 clusters of four against free atoms moved by at most 0.09 eV (2%). Heaped less flat moved by at most 0.11 eV (10% of its mean size), but for one case whose new search missed the lowest heap, by 2.0 eV."], "members": [{"member": "2 atoms", "note": "The surface reacts, and a lower structure may well have been missed.", "PBEsol": -0.33, "r²SCAN+rVV10": -0.21, "RPBE": -0.55}, {"member": "3 atoms", "note": "The surface reacts, and a lower structure may well have been missed.", "PBEsol": -0.51, "r²SCAN+rVV10": -0.5, "RPBE": -0.69}], "agreement": {"margin": 0.04, "all methods": {"on_each_member's_sign": {"agree": 2, "disagree": 0}, "on_each_pair's_order": {"agree": 1, "disagree": 0}}, "r²SCAN+rVV10 against PBEsol": {"on_each_member's_sign": {"agree": 2, "disagree": 0}, "on_each_pair's_order": {"agree": 1, "disagree": 0}, "mean_difference": 0.065, "mean_absolute_difference_as_percent_of_the_mean_size": 15.5, "mean_absolute_difference_in_changes_between_members_as_percent_of_their_mean_size": 61.1}, "RPBE against PBEsol": {"on_each_member's_sign": {"agree": 2, "disagree": 0}, "on_each_pair's_order": {"agree": 1, "disagree": 0}, "mean_difference": -0.2, "mean_absolute_difference_as_percent_of_the_mean_size": 47.6, "mean_absolute_difference_in_changes_between_members_as_percent_of_their_mean_size": 22.2}}}]}